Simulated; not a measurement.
{"property": "segregation of a dopant, solute or vacancy to a planar fault", "host": "AlAs", "host_structure": "zinc-blende", "fault": "antiphase boundary on (1 1 0)", "guest": "Si on a site of Al, at a charge of +1", "series": ["Guests on sites of Al at the antiphase boundary on (1 1 0) in zinc-blende AlAs"], "definition": "A segregation energy is that of the cell with the guest at a site, less that with it at the reference, 9.1 Å from the fault's middle. A negative one means that the fault binds the guest. The two elements change places across the boundary, so that as built like atoms bond, as many of each. As the clean fault relaxed, its two sides moved 0.4 Å sideways from the ideal structure's. The cell has a uniform background of opposite charge, and no free carriers. The record is for this charge alone, which needn't be the stable one.", "method": "r²SCAN, with plane waves and PAW, in a fixed periodic cell of 216 sites, in which the faults lie 18 Å apart and the guest 11.4 Å from its images. The learned potential PET-MAD, which knows no charge, relaxed 20 starts, with the guest or its neighbours pushed off each site. r²SCAN relaxed every atom, from each ideal site, shaken and without symmetry. The plane waves faded out smoothly about a cutoff of 390 eV, with Gaussian smearing of 0.01 eV, and energies are taken to zero width. The k-mesh was 2×2×1, shifted off Γ. The DFT code's search for lower electronic states ran on each final structure, and included magnetic ones. HSE06 and PBEsol repeated the main sites as single points on r²SCAN's structures, at 300 and 300 eV. The structures were scaled by 0.999 for PBEsol, which brings the pure host to that functional's own volume. There is no spin–orbit coupling, and no vibration or temperature. Neighbours are listed out to 3.00 Å, or to 1.22 times the nearest one's distance if that is more.", "known_errors": "No segregation energy has been checked against a measurement. Wider or longer cells moved ten guests' energies by 0.003 eV (3%) on average, and at most by 0.019. A search with about three times the starts, and harder shakes, changed one of 32 cases drawn at random by over 0.01 eV: an interstitial H, by 0.08. None of those guests had a lone pair.", "doubts": ["Some of these results are doubtful; see the notes after them."], "segregation_energy_on_the_site_nearest_the_fault's_middle_eV": {"r2SCAN": -0.726, "HSE06": -0.68, "PBEsol": -0.616}, "agreement": "The methods agree on the sign. They span 0.11, or 16% of their mean size.", "sites": [{"height_ang": -0.99, "segregation_energy_eV": {"r2SCAN": -0.726, "HSE06": -0.68, "PBEsol": -0.616}, "r2SCAN": {"without_the_guest": {"neighbours_ang": "1 As at 2.462, 2 As at 2.484, 1 Al at 2.539"}, "neighbours_ang": "1 As at 2.393, 2 As at 2.424, 1 Al at 2.513", "move_off_the_site_ang": 0.01, "gap_on_a_mesh_that_misses_the_band_edges_eV": 1.2}}, {"height_ang": -3.05, "segregation_energy_eV": {"r2SCAN": 0.031, "HSE06": 0.047, "PBEsol": 0.034}, "r2SCAN": {"without_the_guest": {"neighbours_ang": "2 As at 2.451, 1 As at 2.470, 1 As at 2.492"}, "neighbours_ang": "2 As at 2.392, 1 As at 2.401, 1 As at 2.433", "move_off_the_site_ang": 0.01, "gap_on_a_mesh_that_misses_the_band_edges_eV": 1.16}}, {"height_ang": -5.09, "segregation_energy_eV": {"r2SCAN": -0.044}, "r2SCAN": {"without_the_guest": {"neighbours_ang": "1 As at 2.444, 3 As at 2.457"}, "neighbours_ang": "1 As at 2.379, 1 As at 2.388, 2 As at 2.399", "move_off_the_site_ang": 0.01, "gap_on_a_mesh_that_misses_the_band_edges_eV": 1.31}}, {"height_ang": -7.07, "segregation_energy_eV": {"r2SCAN": 0.046}, "r2SCAN": {"without_the_guest": {"neighbours_ang": "2 As at 2.458, 2 As at 2.467"}, "neighbours_ang": "4 As at 2.399", "move_off_the_site_ang": 0.01, "gap_on_a_mesh_that_misses_the_band_edges_eV": 1.39}}, {"height_ang": 9.09, "role": "the reference", "stands_at_eV": 0.0, "r2SCAN": {"without_the_guest": {"neighbours_ang": "2 As at 2.453, 2 As at 2.460"}, "neighbours_ang": "2 As at 2.388, 2 As at 2.400", "move_off_the_site_ang": 0.01, "gap_on_a_mesh_that_misses_the_band_edges_eV": 1.46}}], "clean_fault_r2SCAN": {"energy_mJ_per_m2": 978, "expansion_along_the_normal_ang": 0.1, "volume_for_each_site_ang3": 23.02}, "perfect_crystal_r2SCAN": {"space_group": "F-43m (216)", "unstrained_cell_to_which_the_indices_refer": {"a_ang": 5.679, "b_ang": 5.679, "c_ang": 5.679, "alpha": 90.0, "beta": 90.0, "gamma": 90.0}, "bulk_modulus_at_fixed_shape_and_sites_GPa": 76, "unstrained_gap_eV": 1.81}, "structures_r2SCAN": {"about": "The atoms are those nearest the guest, in Å from it, with z along the fault's normal.", "cell_ang": [[0.0, 11.358, 0.0], [-12.047, 0.0, 0.0], [0.0, 0.0, 36.341]], "at_a_height_of_-0.99_ang": ["Si 0.000 0.000 0.000", "As 0.000 -1.248 -2.042", "As 1.965 1.415 -0.091", "As -1.965 1.415 -0.091", "Al 0.000 -1.564 1.967", "As 1.992 2.617 2.064", "As -1.992 2.617 2.064", "Al -2.033 -2.687 -2.044", "Al 2.034 -2.687 -2.044", "Al 4.034 -0.035 -0.006", "Al -4.034 -0.035 -0.006", "As 0.000 -0.286 4.048", "Al 0.000 0.160 -4.097", "Al 1.983 2.981 -2.087", "Al -1.983 2.981 -2.087", "As 2.002 -3.016 2.037", "As -2.002 -3.016 2.037"], "at_the_reference": ["Si 0.000 0.000 0.000", "As 0.000 1.374 -1.953", "As 0.000 1.374 1.953", "As 1.959 -1.386 0.000", "As -1.959 -1.386 0.000", "Al 0.000 -0.041 -4.008", "Al 0.000 -0.041 4.008", "Al 2.030 2.832 -1.996", "Al 2.030 2.832 1.996", "Al -2.030 2.832 -1.997", "Al -2.030 2.832 1.997", "Al 1.986 -2.838 -2.043", "Al 1.986 -2.838 2.043", "Al -1.986 -2.838 -2.043", "Al -1.986 -2.838 2.043", "Al 4.027 0.031 0.000", "Al -4.027 0.031 0.000"]}, "notes_on_the_results": {"doubts": ["The two farthest sites differ by 0.046 eV, or 6% of the largest energy near the fault, so the reference is that uncertain."]}, "run_times": ["r²SCAN relaxation of the perfect crystal, in the DFT code (2 atoms): 7 s on 8 vCPUs (AMD EPYC).", "a search of a boundary's structures on the learned potential PET-MAD (36 atoms): 32 s on 16 vCPUs (AMD EPYC).", "r²SCAN relaxation of a fault, with single points of it and of the perfect crystal, in the DFT code (36 atoms): 266 s on 16 vCPUs (AMD EPYC).", "a search of a guest's sites and forms on the learned potential PET-MAD (216 atoms): 102 s on 16 vCPUs (Intel Xeon).", "r²SCAN runs of the wide cell without a guest, in the DFT code, 2 runs (216 atoms): 47 to 139 s each on 16 vCPUs (AMD EPYC, Intel Xeon).", "r²SCAN relaxation and single point of a guest at one site, in the DFT code, 5 runs (216 atoms): 367 to 762 s each on 16 vCPUs (AMD EPYC, Intel Xeon).", "HSE06 single points on r²SCAN's structures, in the DFT code (216 atoms): 60 s on one H100.", "PBEsol search for the perfect crystal's volume, in the DFT code (2 atoms): 4 s on 8 vCPUs (AMD EPYC).", "PBEsol single points on r²SCAN's structures, in the DFT code, 3 runs (216 atoms): 114 to 276 s each on 16 vCPUs (AMD EPYC, Intel Xeon, Intel Xeon 6975P-C)."]}